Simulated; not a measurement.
{"series": "Clusters of 2 atoms on Ru(0001)", "what_changes": "the metal", "about": "These values are gathered from the members' own records, and the series may have further members that aren't given here. A pair of members is compared in the methods that have both. The methods disagree on it if two put it in opposite orders, each by more than any stated margin, and it's otherwise too close to tell if one is within that margin. Signs are counted likewise. A percentage is null where the mean size is within the margin. Agreement between methods doesn't show that they're right.", "quantities": [{"quantity": "binding per atom, against lone adatoms, in eV", "methods_and_checks": ["Slab DFT in our DFT code, on the lowest flat and heaped clusters that a search with learned potentials and DFT found. Each semilocal method relaxed those, and any hybrid's or VASP's values are single points. A positive binding is a gain. One that breaks or much stretches a bond of the slab counts as reacted, and is used only where no other was found, or where most clusters react. A cluster is heaped if an atom sits on top of others, or stands over 1.2 Å above one and clearly further from the slab, so an upright one counts. Any other is called flat, and can be tilted, puckered or even three-dimensional. Either may be a saddle. This method missed our own marks against measurements. In r²SCAN+rVV10, dimers' binding on metals had a median error of 47% (0.09 eV; always guessing the measured median gives 34%), too strong in 6 of 14, with the right sign in 10 of 11 changes over 0.1 eV. Lone atoms' binding, nearly all on metals, had a median error of 26% (0.53 eV; always guessing the measured median gives 15%), too strong in 21 of 26, with the right sign in 48 of 62 changes over 0.1 eV. Whether the flat cluster of six is the lower gave the observed wetting in 50 of 59 pairs, and wrongly said 'wets' in 9 and 'does not wet' in 0, while guessing that metals alone are wetted gets 50. No nitride, silica or passivated face was among these. The search can miss a form's lowest cluster, and the slab, its mesh or a sheet's cell can be too small. A search of twice the effort from another seed, on 25 random pairs whose surface mostly stays intact, ended over 0.1 eV lower for 8 of 129 structures and as much higher for 1 (by at most 1.2 eV, or 11% of that one's binding against free atoms). It found 6 forms that the first hadn't, and missed 3. With a denser mesh (and a metal one layer thicker) or a wider sheet, the binding per atom of 12 clusters of four against free atoms moved by at most 0.09 eV (2%). Heaped less flat moved by at most 0.11 eV (10% of its mean size), but for one case whose new search missed the lowest heap, by 2.0 eV."], "members": [{"member": "Ag", "note": "Its own record lists doubts.", "r²SCAN+rVV10": 0.06, "RPBE": 0.01, "PBEsol": 0.06}, {"member": "Al", "note": "Its own record lists doubts.", "r²SCAN+rVV10": -0.01, "RPBE": 0.01, "PBEsol": 0.0}, {"member": "Au", "note": "Its own record lists doubts.", "r²SCAN+rVV10": 0.05, "RPBE": -0.01, "PBEsol": 0.06}, {"member": "Bi", "r²SCAN+rVV10": 0.04, "RPBE": 0.04, "PBEsol": 0.06}, {"member": "Co", "r²SCAN+rVV10": 0.1, "RPBE": 0.06}, {"member": "Cu", "note": "Its own record lists doubts.", "r²SCAN+rVV10": 0.1, "RPBE": 0.07, "PBEsol": 0.1}, {"member": "Fe", "r²SCAN+rVV10": 0.03, "RPBE": 0.03}, {"member": "In", "note": "Its own record lists doubts.", "r²SCAN+rVV10": 0.03, "RPBE": 0.01, "PBEsol": 0.03}, {"member": "Ir", "r²SCAN+rVV10": 0.21, "RPBE": 0.16, "PBEsol": 0.24}, {"member": "Mg", "note": "Its own record lists doubts.", "r²SCAN+rVV10": -0.06, "RPBE": -0.03, "PBEsol": -0.06}, {"member": "Mn", "r²SCAN+rVV10": 0.0, "RPBE": 0.03, "PBEsol": 0.05}, {"member": "Mo", "r²SCAN+rVV10": -0.11, "RPBE": -0.09, "PBEsol": -0.08}, {"member": "Nb", "note": "Its own record lists doubts.", "r²SCAN+rVV10": -0.1, "RPBE": -0.08, "PBEsol": -0.08}, {"member": "Ni", "r²SCAN+rVV10": 0.11, "RPBE": 0.08}, {"member": "Pd", "note": "Its own record lists doubts.", "r²SCAN+rVV10": 0.12, "RPBE": 0.07, "PBEsol": 0.13}, {"member": "Pt", "note": "Its own record lists doubts.", "r²SCAN+rVV10": 0.12, "RPBE": 0.07, "PBEsol": 0.15}, {"member": "Rh", "r²SCAN+rVV10": 0.15, "RPBE": 0.11, "PBEsol": 0.18}, {"member": "Ru", "r²SCAN+rVV10": 0.12, "RPBE": 0.11, "PBEsol": 0.17}, {"member": "Sb", "r²SCAN+rVV10": 0.02, "RPBE": 0.02, "PBEsol": 0.05}, {"member": "Sn", "note": "Its own record lists doubts.", "r²SCAN+rVV10": 0.08, "RPBE": 0.07, "PBEsol": 0.09}, {"member": "Ta", "r²SCAN+rVV10": -0.1, "RPBE": -0.09, "PBEsol": -0.09}, {"member": "Ti", "r²SCAN+rVV10": -0.07, "RPBE": -0.05, "PBEsol": -0.07}, {"member": "W", "r²SCAN+rVV10": -0.13, "RPBE": -0.12, "PBEsol": -0.11}, {"member": "Zn", "note": "Its own record lists doubts.", "r²SCAN+rVV10": 0.01, "RPBE": -0.02, "PBEsol": 0.01}], "agreement": {"margin": 0.04, "RPBE against r²SCAN+rVV10": {"on_each_member's_sign": {"agree": 14, "disagree": 0, "too_close_to_tell": 10}, "on_each_pair's_order": {"agree": 173, "disagree": 0, "too_close_to_tell": 103}, "mean_difference": -0.0129, "mean_absolute_difference_as_percent_of_the_mean_size": 32.6, "mean_absolute_difference_in_changes_between_members_as_percent_of_their_mean_size": 32.4}, "PBEsol against r²SCAN+rVV10": {"on_each_member's_sign": {"agree": 15, "disagree": 0, "too_close_to_tell": 6}, "on_each_pair's_order": {"agree": 151, "disagree": 0, "too_close_to_tell": 59}, "mean_difference": 0.0171, "mean_absolute_difference_as_percent_of_the_mean_size": 21.3, "mean_absolute_difference_in_changes_between_members_as_percent_of_their_mean_size": 16.1}}}, {"quantity": "energy per atom over the bulk metal, in eV", "methods_and_checks": ["Slab DFT in our DFT code, on the lowest flat and heaped clusters that a search with learned potentials and DFT found. Each semilocal method relaxed those, and any hybrid's or VASP's values are single points. A positive binding is a gain. One that breaks or much stretches a bond of the slab counts as reacted, and is used only where no other was found, or where most clusters react. A cluster is heaped if an atom sits on top of others, or stands over 1.2 Å above one and clearly further from the slab, so an upright one counts. Any other is called flat, and can be tilted, puckered or even three-dimensional. Either may be a saddle. This method missed our own marks against measurements. In r²SCAN+rVV10, dimers' binding on metals had a median error of 47% (0.09 eV; always guessing the measured median gives 34%), too strong in 6 of 14, with the right sign in 10 of 11 changes over 0.1 eV. Lone atoms' binding, nearly all on metals, had a median error of 26% (0.53 eV; always guessing the measured median gives 15%), too strong in 21 of 26, with the right sign in 48 of 62 changes over 0.1 eV. Whether the flat cluster of six is the lower gave the observed wetting in 50 of 59 pairs, and wrongly said 'wets' in 9 and 'does not wet' in 0, while guessing that metals alone are wetted gets 50. No nitride, silica or passivated face was among these. The search can miss a form's lowest cluster, and the slab, its mesh or a sheet's cell can be too small. A search of twice the effort from another seed, on 25 random pairs whose surface mostly stays intact, ended over 0.1 eV lower for 8 of 129 structures and as much higher for 1 (by at most 1.2 eV, or 11% of that one's binding against free atoms). It found 6 forms that the first hadn't, and missed 3. With a denser mesh (and a metal one layer thicker) or a wider sheet, the binding per atom of 12 clusters of four against free atoms moved by at most 0.09 eV (2%). Heaped less flat moved by at most 0.11 eV (10% of its mean size), but for one case whose new search missed the lowest heap, by 2.0 eV."], "members": [{"member": "Ag", "note": "Its own record lists doubts.", "r²SCAN+rVV10": 0.1, "RPBE": -0.14, "PBEsol": 0.07}, {"member": "Al", "note": "Its own record lists doubts.", "r²SCAN+rVV10": -0.75, "RPBE": -0.59, "PBEsol": -0.7}, {"member": "Au", "note": "Its own record lists doubts.", "r²SCAN+rVV10": 0.01, "RPBE": -0.29, "PBEsol": -0.01}, {"member": "Co", "r²SCAN+rVV10": 0.77, "RPBE": 0.75}, {"member": "Cu", "note": "Its own record lists doubts.", "r²SCAN+rVV10": 0.39, "RPBE": 0.18, "PBEsol": 0.35}, {"member": "Fe", "r²SCAN+rVV10": 0.49, "RPBE": 0.5}, {"member": "Ir", "r²SCAN+rVV10": 1.24, "RPBE": 0.95, "PBEsol": 1.26}, {"member": "Mg", "note": "Its own record lists doubts.", "r²SCAN+rVV10": -0.83, "RPBE": -0.61, "PBEsol": -0.82}, {"member": "Mo", "r²SCAN+rVV10": 1.04, "RPBE": 0.95, "PBEsol": 1.09}, {"member": "Nb", "note": "Its own record lists doubts.", "r²SCAN+rVV10": 0.0, "RPBE": 0.07, "PBEsol": 0.14}, {"member": "Ni", "r²SCAN+rVV10": 0.69, "RPBE": 0.45}, {"member": "Pd", "note": "Its own record lists doubts.", "r²SCAN+rVV10": 0.22, "RPBE": -0.05, "PBEsol": 0.21}, {"member": "Pt", "note": "Its own record lists doubts.", "r²SCAN+rVV10": 0.41, "RPBE": 0.12, "PBEsol": 0.43}, {"member": "Rh", "r²SCAN+rVV10": 0.73, "RPBE": 0.5, "PBEsol": 0.78}, {"member": "Ru", "r²SCAN+rVV10": 1.29, "RPBE": 1.09, "PBEsol": 1.36}, {"member": "Ta", "r²SCAN+rVV10": 0.36, "RPBE": 0.35, "PBEsol": 0.4}, {"member": "Ti", "r²SCAN+rVV10": -0.93, "RPBE": -0.75, "PBEsol": -0.85}, {"member": "W", "r²SCAN+rVV10": 1.64, "RPBE": 1.46, "PBEsol": 1.59}, {"member": "Zn", "note": "Its own record lists doubts.", "r²SCAN+rVV10": -0.39, "RPBE": -0.47, "PBEsol": -0.4}], "agreement": {"margin": 0.04, "RPBE against r²SCAN+rVV10": {"on_each_member's_sign": {"agree": 15, "disagree": 2, "too_close_to_tell": 2}, "on_each_pair's_order": {"agree": 159, "disagree": 4, "too_close_to_tell": 8}, "mean_difference": -0.106, "mean_absolute_difference_as_percent_of_the_mean_size": 26.8, "mean_absolute_difference_in_changes_between_members_as_percent_of_their_mean_size": 23.4}, "PBEsol against r²SCAN+rVV10": {"on_each_member's_sign": {"agree": 14, "disagree": 0, "too_close_to_tell": 2}, "on_each_pair's_order": {"agree": 114, "disagree": 1, "too_close_to_tell": 5}, "mean_difference": 0.0231, "mean_absolute_difference_as_percent_of_the_mean_size": 6.7, "mean_absolute_difference_in_changes_between_members_as_percent_of_their_mean_size": 6.4}}}, {"quantity": "heaped less flat, for the whole cluster (positive if flat is lower), in eV", "methods_and_checks": ["Slab DFT in our DFT code, on the lowest flat and heaped clusters that a search with learned potentials and DFT found. Each semilocal method relaxed those, and any hybrid's or VASP's values are single points. A positive binding is a gain. One that breaks or much stretches a bond of the slab counts as reacted, and is used only where no other was found, or where most clusters react. A cluster is heaped if an atom sits on top of others, or stands over 1.2 Å above one and clearly further from the slab, so an upright one counts. Any other is called flat, and can be tilted, puckered or even three-dimensional. Either may be a saddle. This method missed our own marks against measurements. In r²SCAN+rVV10, dimers' binding on metals had a median error of 47% (0.09 eV; always guessing the measured median gives 34%), too strong in 6 of 14, with the right sign in 10 of 11 changes over 0.1 eV. Lone atoms' binding, nearly all on metals, had a median error of 26% (0.53 eV; always guessing the measured median gives 15%), too strong in 21 of 26, with the right sign in 48 of 62 changes over 0.1 eV. Whether the flat cluster of six is the lower gave the observed wetting in 50 of 59 pairs, and wrongly said 'wets' in 9 and 'does not wet' in 0, while guessing that metals alone are wetted gets 50. No nitride, silica or passivated face was among these. The search can miss a form's lowest cluster, and the slab, its mesh or a sheet's cell can be too small. A search of twice the effort from another seed, on 25 random pairs whose surface mostly stays intact, ended over 0.1 eV lower for 8 of 129 structures and as much higher for 1 (by at most 1.2 eV, or 11% of that one's binding against free atoms). It found 6 forms that the first hadn't, and missed 3. With a denser mesh (and a metal one layer thicker) or a wider sheet, the binding per atom of 12 clusters of four against free atoms moved by at most 0.09 eV (2%). Heaped less flat moved by at most 0.11 eV (10% of its mean size), but for one case whose new search missed the lowest heap, by 2.0 eV."], "members": [{"member": "Au", "note": "Its own record lists doubts.", "r²SCAN+rVV10": 1.98, "RPBE": 1.32, "PBEsol": 1.89}, {"member": "Ir", "r²SCAN+rVV10": 2.91, "RPBE": 2.45, "PBEsol": 3.17}, {"member": "Pt", "note": "Its own record lists doubts.", "r²SCAN+rVV10": 2.85, "RPBE": 2.21, "PBEsol": 2.83}, {"member": "Rh", "r²SCAN+rVV10": 3.05, "RPBE": 2.64}, {"member": "Zn", "note": "Its own record lists doubts.", "r²SCAN+rVV10": 1.42, "RPBE": 0.86, "PBEsol": 1.36}], "agreement": {"margin": 0.05, "all methods": {"on_each_member's_sign": {"agree": 5, "disagree": 0}, "on_each_pair's_order": {"agree": 10, "disagree": 0}}, "RPBE against r²SCAN+rVV10": {"on_each_member's_sign": {"agree": 5, "disagree": 0}, "on_each_pair's_order": {"agree": 10, "disagree": 0}, "mean_difference": -0.546, "mean_absolute_difference_as_percent_of_the_mean_size": 22.4, "mean_absolute_difference_in_changes_between_members_as_percent_of_their_mean_size": 16.2}, "PBEsol against r²SCAN+rVV10": {"on_each_member's_sign": {"agree": 4, "disagree": 0}, "on_each_pair's_order": {"agree": 6, "disagree": 0}, "mean_difference": 0.0225, "mean_absolute_difference_as_percent_of_the_mean_size": 4.7, "mean_absolute_difference_in_changes_between_members_as_percent_of_their_mean_size": 20.4}}}]}